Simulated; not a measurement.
{"formula": "YCu2GaSi", "space_group": "I4mm", "property": "Bader charges", "method": {"name": "r²SCAN, with Bader's analysis of the density", "program": "our DFT code", "known_error": "In our tests on over 100 crystals, our DFT code's and VASP's mean charges of an element differed by 0.01 e in the median, and by about 0.3 e at most, in perchlorates, where our DFT code's match a calculation with all the electrons."}, "notes": ["A Bader charge is not an oxidation state: in a salt it's usually smaller, and in an alloy it also counts how the atoms share the space.", "Our own script averages the atoms' charges, and gives any maximum of the density on a bond between two like atoms of a non-metal or metalloid to those atoms.", "Electrons between the atoms, as in an electride, count as an atom's unless the density has a maximum there."], "values": {"mean_charges_e": {"Y": 1.71, "Cu": -0.39, "Ga": -0.4, "Si": -0.54}, "mean_basin_volumes_Å3": {"Y": 15.4, "Cu": 14.9, "Ga": 17.7, "Si": 18.1}}, "structure": {"cell": {"a": 4.028, "c": 9.99}, "sites": [["Y", "2a", 0, 0, 0], ["Cu", "4b", 0, 0.5, 0.2423], ["Ga", "2a", 0, 0, 0.3785], ["Si", "2a", 0, 0, 0.6208]], "relaxed_in": "r²SCAN", "starting_structure": "a guess, made by putting other elements into another crystal's structure, and relaxing or resizing it with learned potentials"}, "ground_state": {"method": "r²SCAN", "program": "our DFT code", "energy_above_hull_meV_per_atom": 0, "magnetic_order": "none"}, "run_times": {"this_property": ["Our DFT code, r²SCAN single point with Bader charges (5 atoms, 1,125 k-points): 21 s on 4 vCPUs (AMD EPYC)."]}}